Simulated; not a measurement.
{"formula": "CuGaTiSe3", "space_group": "Cmcm", "property": "lattice thermal conductivity", "of": {"temperature_K": 300}, "method": {"name": "harmonic phonons by finite displacements in r²SCAN", "program": "Our DFT code for the forces and phonopy 4.13 for the interpolation, with our own scripts for the force constants and sums", "known_error": "In our tests of r²SCAN, 11 of 136 crystals with a measured structure had an imaginary mode, and in 7 crystals whose lowest mode was at 20i to 73i cm⁻¹, VASP's lay within 9 cm⁻¹ of it."}, "notes": ["The electrons are smeared by 0.15 eV, which weakens any anomaly that comes from the Fermi surface.", "In a metal an imaginary mode can depend on the functional: in our test on a compound without moments, one of about 70i cm⁻¹ in r²SCAN was a real 75 in PBEsol.", "The k-points can move a metal's low modes far: in our tests a denser mesh raised one by half in one metal, and made a large imaginary one real in another.", "Wavevectors q are in the reciprocal axes of the conventional cell.", "The remaining notes are on the crystal's structure and ground state.", "r²SCAN puts Cu's and Ag's filled d levels too high, so such a compound's gap is typically 0.6 to 1.1 eV too narrow, and can close."], "caution": "Some of these results are doubtful; see the notes after them.", "structure": {"cell": {"a": 3.686, "b": 13.524, "c": 9.799}, "sites": [["Ga", "4c", 0, 0.242, 0.25], ["Cu", "4c", 0, 0.5349, 0.25], ["Ti", "4a", 0, 0, 0], ["Se", "4c", 0, 0.923, 0.25], ["Se", "8f", 0, 0.3685, 0.5495]], "relaxed_in": "r²SCAN", "starting_structure": "a guess, made by putting other elements into a known structure and scaling its cell"}, "values": {"conductivity_W_per_m_K": null}, "ground_state": {"method": "r²SCAN", "program": "our DFT code", "energy_above_hull_meV_per_atom": 168, "magnetic_order": "none"}, "notes_on_the_results": {"notes": ["No conductivity was calculated, since the Boltzmann equation needs every phonon to be real.", "The imaginary modes weren't calculated again with more k-points, although too few can make one where the bands are steep.", "There are imaginary modes at 6 of the 6 wavevectors that were calculated. The lowest calculated mode is 105i cm⁻¹ at q = (1/2, 1/2, 0). It has 86% of its kinetic energy on Ti and 14% on Se, and moves the atoms mostly along c. Ti moves furthest. So the crystal, as calculated, would distort at 0 K, unless zero-point motion prevents it. Heat can make such a structure stable, which harmonic phonons can't show."]}, "run_times": {"this_property": ["Our DFT code, r²SCAN single point (12 atoms, 320 k-points): 46 s on 4 vCPUs (Intel Xeon).", "Our DFT code, r²SCAN single point, 54 runs: from 33 s (12 atoms, 320 k-points) to 3.3 min (24 atoms, 160 k-points) on 16 vCPUs (Intel Xeon), summing to 89 min.", "phonopy, phonon spectrum and thermal properties from given force constants (12 atoms): 2 s on 4 vCPUs (AMD EPYC).", "phonopy, phonon density of states from given force constants (12 atoms): 1 s on 4 vCPUs (AMD EPYC).", "Together these used 24 vCPU-hours."]}}